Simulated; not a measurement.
{"formula": "HfPt7Ge2", "space_group": "I4/mmm", "property": "orbital make-up of the electronic states", "method": {"name": "r²SCAN, with Löwdin's projections of the states", "program": "our DFT code", "known_error": "In our tests on 61 crystals, our DFT code and VASP agreed within 0.05 eV on a centre and 1 point on a share nine times in ten, but another choice of orbitals often changes a share by 10 to 60% of itself, and typically moves a centre by 0.1 eV, or by 0.3 for an early metal's d and 0.7 for a metal's p."}, "notes": ["Our DFT code projects the states on free atoms' orbitals, made orthogonal by Löwdin's method, and our own script averages over energy, so counts and shares are approximate.", "A shell's centre is the mean energy of the middle 80% of its filled states, over all its element's atoms, and its marks are the means around their 10% and 90% points. Its count includes its share of the bonds, so a formally empty shell has one too.", "Energies are from the Fermi level, and states are counted down to −12 eV, or −17 for Hf 5d, Ge 4s and Ge 4p. A shell may have gaps between its marks, so its centre is a mean and needn't be a level. Weight in a distant band can pull a mark far out, and the centre too.", "Densities of states are of both spins, and are converged to about 5%, except beside narrow peaks and in dips. Those at the Fermi level are averaged over about 0.1 eV, so beside a steep edge they take in its tail.", "The rest of the states lies in shells that aren't named, such as most elements' outer s, or in no orbital, as between the atoms. Most metals' empty p shells aren't projected on, so their neighbours' counts and shares take in part of that weight.", "These states are calculated without spin–orbit coupling, which would split Hf 5d and Pt 5d."], "structure": {"cell": {"a": 4.022, "c": 20.251}, "sites": [["Hf", "2a", 0, 0, 0], ["Pt", "2b", 0, 0, 0.5], ["Pt", "4d", 0, 0.5, 0.25], ["Pt", "8g", 0, 0.5, 0.0984], ["Ge", "4e", 0, 0, 0.3256]], "relaxed_in": "r²SCAN", "starting_structure": "a guess, made by putting other elements into another crystal's structure, and relaxing or resizing it with learned potentials"}, "values": {"filled_shells": {"Hf 5d": {"electrons_per_atom": 2.9, "centre_eV": -4.04, "lower_mark_eV": -6.5, "upper_mark_eV": -1.4}, "Pt 5d": {"electrons_per_atom": 9.0, "centre_eV": -3.8, "lower_mark_eV": -6.1, "upper_mark_eV": -1.7}, "Ge 4s": {"electrons_per_atom": 1.4, "centre_eV": -10.18, "lower_mark_eV": -11.7, "upper_mark_eV": -3.0}, "Ge 4p": {"electrons_per_atom": 2.8, "centre_eV": -5.17, "lower_mark_eV": -7.4, "upper_mark_eV": -1.5}}, "states_at_the_fermi_level_per_eV_per_atom": 0.25, "mean_states_per_eV_per_atom_in_ranges_from_the_fermi_level": {"−1.5 to 0 eV": 0.42, "−0.3 to 0 eV": 0.28, "0 to 0.3 eV": 0.22, "0 to 1.5 eV": 0.37}, "shares_at_the_fermi_level_percent": {"Pt 5d": 50, "Ge 4p": 18, "Hf 5d": 7, "Ge 4s": 4, "the rest": 21}, "states_at_the_fermi_level_per_eV_per_atom_of_its_element": {"Hf 5d": 0.18, "Pt 5d": 0.18, "Ge 4s": 0.045, "Ge 4p": 0.22}}, "ground_state": {"method": "r²SCAN", "program": "our DFT code", "energy_above_hull_meV_per_atom": 17, "magnetic_order": "none"}, "notes_on_the_results": {"notes": ["Within 1.5 eV of the Fermi level the density of states, per eV and atom and averaged over about 0.1 eV, is highest (0.66) at +1.25 eV. Within 1.5 eV of the Fermi level it is lowest (0.21) at +0.15 eV."]}, "run_times": {"this_property": ["Our DFT code, r²SCAN single point with density of states (10 atoms, 9×9×9 k-mesh, 17×17×17 k-mesh for the density of states): 36 s on 16 vCPUs (AMD EPYC)."]}}